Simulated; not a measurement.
{"formula": "Ba2Cu2PuS5", "space_group": "C2/m", "property": "magnetic ordering temperature, exchange couplings and magnons", "method": {"name": "r²SCAN fit to collinear orders' energies, with a classical Monte Carlo", "program": "The DFT code and UppASD 6.0.2", "known_error": "Our tests had too few crystals with such spins to give its error."}, "notes": ["The couplings are from the energies of collinear orders, with the relaxed crystal held. 14 runs were made, in cells of up to 40 atoms. The k-meshes have 24 to 60 points.", "The Curie–Weiss temperature is much rougher than an ordering temperature, and can have the wrong sign where couplings compete.", "With the same couplings, quantum spins S would have mean-field and Curie–Weiss temperatures (S + 1)/S times as large as these classical ones.", "The remaining notes are on the crystal's structure and ground state.", "A partly filled 5f shell has several states in r²SCAN, and a calculation can end in one that is up to 0.1 eV per atom above the lowest, with another gap and another ranking of the magnetic orders.", "r²SCAN puts the filled 5f levels of plutonium too high and the empty ones too low, so the real gap may be much wider than r²SCAN's.", "r²SCAN can choose the wrong magnetic order, or give one to a crystal that really has none."], "caution": "Some of these results are doubtful; see the notes after them.", "structure": {"cell": {"a": 13.699, "b": 4.055, "c": 9.322, "beta": 115.87}, "sites": [["Ba", "4i", 0.1776, 0, 0.6987], ["Cu", "4i", 0.4488, 0, 0.7052], ["Pu", "2a", 0, 0, 0], ["S", "2d", 0, 0.5, 0.5], ["S", "4i", 0.1438, 0, 0.308], ["S", "4i", 0.3883, 0, 0.0656]], "relaxed_in": "r²SCAN", "starting_structure": "a guess, made by putting other elements into another crystal's structure, and relaxing or resizing it with learned potentials"}, "values": {"neel_temperature_K": null}, "ground_state": {"method": "r²SCAN", "program": "dft", "energy_above_hull_meV_per_atom": 0, "magnetic_order": "antiferromagnetic"}, "notes_on_the_results": {"notes": ["The fit is too poor for any of the figures below to be given as a value. Such a misfit comes from couplings of more than two spins, from orbitals that are filled differently in different orders, or from longer couplings than could be fitted.", "They are fitted to E = −Σ J e·e over pairs of unit vectors, so a positive J favours parallel spins. There are 4 couplings, out to 9.1 Å, which take in those of longer bonds. Of the couplings, 3 are too small to tell from none, and taken as none. The fit misses the energies by 6.0 meV per spin, where those energies span 26 meV per spin. The spins are Pu 4.0 μB, by the orders' net moments. Spin–orbit coupling is left out, and the functional describes the f moments of Pu badly, so what follows may be far from the truth.", "The chief couplings in meV, each with the first atom's number of such neighbours: Pu–Pu +9.8 (2 at 4.05 Å).", "All of one atom's couplings add up to: Pu +19.6 meV.", "In the model this order is stable against every small turn, so no spiral, canting or other order lies lower.", "In a classical Monte Carlo (UppASD) it orders at 1.6 K, against 76 K in mean field. Its couplings of over a twentieth of the strongest join the spins only into chains. The Monte Carlo's figure then rests on what little holds the order together, and on the shape of the sample that was simulated, so it isn't given as a value. Whether and where the real crystal orders would also depend on quantum fluctuations and on the anisotropy, which is left out. The Curie–Weiss temperature is +76 K for these classical spins.", "Magnons, by UppASD's linear spin-wave theory without anisotropy: their band is 20 meV wide, and a softer mode lies below the long waves, so no speed is given for them.", "The remaining notes are on the crystal's structure and ground state.", "The ground state's moments on plutonium are the spins alone, without the orbital moments that spin–orbit coupling brings. The real moments on plutonium, and their order, may be quite different, or they may vanish."]}, "run_times": {"this_property": ["r²SCAN single point, 12 runs (spin-polarised): from 54 s (20 atoms, 60 k-points) to 34 min (40 atoms, 24 k-points) on 16 vCPUs (Intel Xeon), summing to 85 min.", "r²SCAN single point, 2 runs (40 atoms, 24 k-points, spin-polarised): 12 to 17 min each on 32 vCPUs (Intel Xeon).", "r²SCAN single point, with its SCF unconverged, 2 runs (40 atoms, 24 k-points, spin-polarised): 7.7 to 9.6 min each on 16 vCPUs (Intel Xeon).", "UppASD, classical Heisenberg Monte Carlo temperature scan with the model's ground state and spin waves (2 spins and 2 couplings per cell, supercells of some thousands of spins): 25 s on 16 vCPUs (AMD EPYC).", "Together these used 43 vCPU-hours."]}}